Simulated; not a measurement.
{"film": "amorphous In–Ga–Zn oxide (In:Ga:Zn = 4:1:1)", "defect": "an added N₂ molecule", "series": "N₂ molecules in amorphous In–Ga–Zn oxide (In:Ga:Zn = 4:1:1), from site to site", "method": "Plane-wave PAW DFT in our DFT code, at the one k-point (¼, ¼, ¼) and at the film's own fixed lattice. r²SCAN found the structures, with the middle of a smooth cutoff at 330 eV in the searches and then at 540 eV. HSE06, DD-PBE0 and HISS are single points at those structures, at 510 eV. DD-PBE0 has 1/ε∞ = 0.257 of exact exchange, by the film's calculated ε∞, and HISS is a double range-separated hybrid. An even number of electrons was relaxed without spin, and then tested for a lower magnetic state in r²SCAN, but not in the hybrids. \"HSE06, relaxed\" is no single point, but has each structure converged again in HSE06. At each charge DFT relaxed starting structures about the site. Where a first round of those gave a form of the wanted sort, with an even number of electrons, a learned potential proposed more. The lowest form of that sort was taken, which needn't be the lowest in the cell. Where hops were searched, it then settled, step by step, into any lower minimum that it reaches with its charge kept, either over less than 0.2 eV or, if that minimum is no hop away, by a way no higher than its lowest hop. The film wasn't annealed about it. Only whole, neutral N₂ was searched. The first starts lay within about 3.5 Å of the chosen O, and were followed wherever they relaxed to. No dispersion correction was added, which would lower a molecule's energy in the film. Its turning and rattling are treated as harmonic vibrations, which is crude in a wide void. A formation energy counts from the free molecule at rest. The edges are from a 2×2×2 mesh through Γ. Electrons that spread over more than a quarter of the atoms are the band's, and give no value. Atoms' charges and spins, lengths and harmonic wavenumbers are r²SCAN's, the last with all but the defect's own atoms held. A free energy adds the ideal gases, those atoms' modes and an O₂'s spin states, less the chosen O's three modes for each O of the film that those atoms include or replace, and no other change in the film's vibrations or edges. To see whether the glass itself had relaxed, each of r²SCAN's forms was undone and relaxed, which can miss a gain. A form one hop away wasn't, and may include one. It's the end of a hop that was recorded, and others may end lower. In, Ga and Zn count as bonded to O, F or N within 2.65, 2.35 and 2.5 Å, and to Cl within 0.35 more. Two anions are bonded within 2.1 Å, or 2.3 with Cl. A metal's count of O leaves out an added O₂. Its bond to O is broken or made if it passes that length by 0.15 Å on both sides. Coordinates are in Å from the middle of the defect's anions, or from the O that has most of a lone hole, as are a form's distances to the chosen site and to other forms. The film's change leaves out any atom that is added or taken out, with its bonds.", "film's_making": "The film is modelled by 7 cubic, periodic and stoichiometric cells of 174 atoms, with no surface and no hydrogen of their own. A learned potential cooled each from a melt, at 10 K/ps from 1,900 to 700 K, at no pressure. 1 more of this film's cells was dropped for beginning to crystallise. r²SCAN relaxed the cells to zero pressure, though a cube keeps a shear stress of about 1 GPa, and aged them: it put a vacancy (neutral, and +2) or a proton at each O, or a hydride beside each metal atom, relaxed, undid that and relaxed again, and kept any form that was over 0.04 eV lower with no O–O or metal–metal bond. A wider search can still find lower ones. A sputtered or ALD film isn't made so, and its structure may differ.", "known_errors": "At 30 sites of ten such defects in three compositions, r²SCAN's search was repeated with up to twice the starts and other random shakes. Of their 55 forms, 51 kept their energy within 0.05 eV. The other four differed by 0.3 to 0.5 eV (20 to 35% of r²SCAN's mean gap), two each way, so a search can miss a lower form. In cells four times as large, relaxed again in r²SCAN at the lower cutoff and with no new search, 55 formation energies moved by 0.13 eV, and 39 levels by 0.12 (root mean squares; both about 9% of that gap). Those of charged added O, of two holes and of two trapped electrons moved by up to 0.5. At the same structures, 16 r²SCAN levels differed in VASP by 0.04 eV, and 47 formation energies by 0.08 (root mean squares; 3 and 6% of that gap).", "lab_check": "No energy or level of this defect in an amorphous film was compared with a measurement, so those and their trends with composition are unchecked.", "cell": {"atoms": "In48 Ga12 Zn12 O102", "side_Å": 13.17, "film's_density_g/cm³": 6.37}, "site": "cell 5, site 124, an O that was chosen beside its cell's widest void", "cell's_gap_eV": {"r²SCAN": 1.22, "HSE06": 2.22, "DD-PBE0": 2.98, "HISS": 3.11, "HSE06, relaxed": 2.3}, "charges": [{"charge": "0", "starting_structures": "27", "it_is": "an N₂ molecule", "bonds": ["N–N at 1.097 Å"], "its_anions": [{"atom": "N", "its_metals_(and_how_many_O_each_has)": "none", "Bader_charge_e": 0.0}, {"atom": "N", "its_metals_(and_how_many_O_each_has)": "none", "Bader_charge_e": -0.1}], "from_the_chosen_site_Å": 2.94, "film's_change": {"furthest_move": "O by 0.13 Å"}, "atoms_within_3.5_Å_xyz": "N -0.38 -0.14 0.36; N 0.38 0.14 -0.36; O -0.52 1.94 2.04; In 1.81 -1.32 1.92; O -0.33 0.31 -2.98; O 0.65 -2.86 0.97; O -2.57 -1.56 -0.67; In -1.41 -1.47 -2.46; O 2.88 -1.44 0.03; In 1.29 1.86 -2.32; O -2.78 1.62 -0.45; In -1.37 2.95 0.43; O 0.14 -1.07 3.16; O 0.23 3.23 -1.03; O 2.96 1.46 -0.98", "its_own_atoms'_wavenumbers_cm⁻¹": [2360, 226, 184, 157, 136, 115], "formation_energy_eV": {"r²SCAN": 0.46, "HSE06": 0.83, "DD-PBE0": 0.81, "HISS": 0.72, "HSE06, relaxed": 0.82}, "to_add_for_a_free_energy_eV": {"against": "1 bar of N₂", "100 °C": 0.57}}], "note_on_the_runs": "A run of rough relaxations has up to four, with the time of all and the steps of the longest.", "run_times": ["rough r²SCAN relaxations of a search, in our DFT code, 8 runs (174 to 176 atoms): 275 to 2,728 s each on 4 vCPUs (AMD EPYC, Intel Xeon).", "relaxations with a learned potential, and not DFT (176 atoms): 8 s on one shared H100.", "r²SCAN relaxation and single point, in our DFT code (176 atoms): 236 s on 8 vCPUs (AMD EPYC).", "single points in HSE06, DD-PBE0, HISS, with the search for lower states, in our DFT code (176 atoms): 54 s on one H100.", "HSE06 relaxation and single point, in our DFT code (176 atoms): 30 s on one H100.", "r²SCAN force constants by finite differences, in our DFT code, 2 runs (174 to 176 atoms): 292 to 1,375 s each on 8 vCPUs (AMD EPYC, Intel Xeon).", "the molecule N₂ in each method, with its modes, in our DFT code (2 atoms): 248 s on 8 vCPUs (Intel Xeon).", "rough r²SCAN relaxations of a search, in our DFT code (174 atoms): 53 s on 8 vCPUs (AMD EPYC).", "r²SCAN relaxation and single point, in our DFT code (174 atoms): 18 s on one H200.", "single points in HSE06, DD-PBE0, HISS, with the search for lower states, in our DFT code (174 atoms): 40 s on one H200.", "HSE06 relaxation and single point, in our DFT code (174 atoms): 23 s on one H200.", "single points in r²SCAN, HSE06, DD-PBE0, HISS, with the search for lower states, in our DFT code (174 atoms): 136 s on one H200.", "single points in HSE06, with the search for lower states, in our DFT code (174 atoms): 39 s on one H200."]}